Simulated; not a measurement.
{"formula": "Fr3IF2", "space_group": "Immm", "property": "Bader charges", "method": {"name": "r²SCAN+rVV10, with Bader's analysis of the density", "program": "our DFT code", "known_error": "In our tests on over 100 crystals, our DFT code's and VASP's mean charges of an element differed by 0.01 e in the median, and by about 0.3 e at most, in perchlorates, where our DFT code's match a calculation with all the electrons."}, "notes": ["A Bader charge is not an oxidation state: in a salt it's usually smaller, and in an alloy it also counts how the atoms share the space.", "Our own script averages the atoms' charges, and gives any maximum of the density on a bond between two like atoms of a non-metal or metalloid to those atoms.", "The values leave out spin–orbit coupling.", "The remaining notes are on the crystal's structure and ground state.", "Nearly all the compounds of Fr from which the hull is built are copies of like elements' compounds, so a missing competing phase is likelier than usual.", "The gap of a halide in r²SCAN+rVV10 is typically 25 to 35% too narrow, by our tests.", "With spin–orbit coupling a gap in r²SCAN+rVV10 is usually too narrow, so it needn't be nearer the real one than the gap without."], "values": {"mean_charges_e": {"Fr": 0.87, "I": -0.81, "F": -0.9}, "mean_basin_volumes_Å3": {"Fr": 43.1, "I": 61.9, "F": 18.9}}, "structure": {"cell": {"a": 5.166, "b": 6.036, "c": 14.973}, "sites": [["Fr", "2a", 0, 0, 0], ["Fr", "4j", 0.5, 0, 0.2871], ["I", "2c", 0.5, 0.5, 0], ["F", "4i", 0, 0, 0.1935]], "relaxed_in": "r²SCAN+rVV10", "starting_structure": "a guess, made by putting other elements into another crystal's structure, with its cell estimated from like compounds, by learned potentials and a fit to DFT's volumes"}, "ground_state": {"method": "r²SCAN+rVV10", "program": "our DFT code", "energy_above_hull_meV_per_atom": 30, "magnetic_order": "none"}, "run_times": {"this_property": ["Our DFT code, r²SCAN+rVV10 single point with Bader charges (6 atoms, 200 k-points): 44 s on 4 vCPUs (Intel Xeon)."]}}